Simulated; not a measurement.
{"material": "Fm-3m NbC(100) on Cmc2₁ Rb₂S₃(110)", "family": "metals on semiconductors and insulators", "design": {"substrate": "Rb2S3", "film": "NbC", "fit": 1}, "method": "One abrupt interface between two stoichiometric slabs in vacuum, at 0 K, with the film strained to the substrate. Indices are on the axes of each space group's standard setting. Each crystal was relaxed beforehand in r²SCAN+rVV10 in VASP. The learned potential PET-MAD ranked its faces and endings, and with D3 chose the arrangement, and but for magnetic metals and some other magnets set the film's thinning and inner displacements and each slab's far face, which DFT holds as they are. r²SCAN+rVV10 in our DFT code (PAW, 480 eV, dipole correction) relaxed up to 6 Å on each side of the interface, and the same atoms of each slab alone, for up to three pairs of endings. The values are those of the pair with the highest work of separation less the cost of its two cuts, which is the potential's less what the bare slabs gain in DFT. Band edges are those of the unstrained bulk crystals in HSE06, plus any spin–orbit shift from r²SCAN in VASP, lined up by the atoms' potentials in each slab's middle, and followed to the interface along any field there.", "check_against_measurements": {"summary": "The barriers were compared with published measurements on 249 pairs, whatever face was measured and with a pair's two barriers related by its measured gap, and were 0.45 eV off for electrons and 0.53 for holes (root mean square), with the largest misses on wide gaps. Their differences between two substrates under one metal beat predicting none, though for electrons only narrowly without the gaps of over 5 eV, but those between two metals on one substrate didn't: they were 0.44 eV off against 0.38, though 70% of those measured at 0.2 eV or more had the right sign. The works were compared with those of 62 pairs, mostly from liquid drops on ceramics or glass and then raised by 28% (the median by which the solid metals' calculated surface energies exceed their liquids' measured surface tensions), and were 0.76 J/m² too high on average, most of all on nitrides, SiC and diamond, and their differences were worse than predicting none (1.04 against 0.54 J/m²). The dipole is unchecked. Where two metals' barriers were calculated to differ by 0.65 eV or more, the measured difference was typically a third of that, so a ranking of metals is the calculation's, and may not hold in real contacts. The 25 electron barriers that were calculated at 0.6 eV or less, with 1.5 eV or more for holes, were 0.5 eV too low on average. About a fifth of the library was added after this comparison: most of its magnets, ordered alloys and semimetals, every crystal of over 24 atoms, and those with Pr, Nd or a noble gas. Eleven electron barriers with those metals, seven of them Cr's, were then 0.77 eV off, or 0.43 without Cr on BN, which was 2.2 eV too low. Three more were stopped unfinished.", "properties": {"electron barrier": {"bar": "missed, with an error in a change of substrate of 0.63 eV, against a bar of 0.40 and 1.31 for predicting no change", "least_change_taken_as_resolved": "0.65 eV"}, "hole barrier": {"bar": "missed, with an error in a change of substrate of 0.80 eV, against a bar of 0.40 and 1.71 for predicting no change", "least_change_taken_as_resolved": "0.8 eV"}}, "failed": {"a barrier's change between two metals on one substrate": "an error of 0.44 eV, against a bar of 0.40 and 0.38 for predicting no change", "work of separation": "an error in a change of 1.04 J/m², against a bar of 0.45 and 0.54 for predicting no change"}}, "warnings": ["Nothing tests how far the two crystals would react in time, or whether this interface could be grown. Other faces, endings or oxygen contents can give very different values."], "caution": "Some of these results are doubtful; see the notes after them.", "substrate": {"formula": "Rb2S3", "space_group": "Cmc2_1", "lattice_lengths_A": [7.463, 10.368, 7.638], "face": "(110)", "cells_in_the_ending": 1, "outer_planes_before_relaxing": "RbS, S at 1.3 Å, RbS at 2.1 Å, RbS at 3.1 Å", "on_the_relaxed_bare_face": "each element's outermost atom lies at a depth of 0.0 Å for S and 0.0 Å for Rb", "hse06_gap_eV": 2.4, "r2scan_rvv10_gap_without_spin_orbit_coupling_eV": 1.59, "spin_orbit_coupling_included": true, "bare_ionisation_energy_eV": 4.1, "bare_electron_affinity_eV": 1.71}, "film": {"formula": "NbC", "space_group": "Fm-3m", "lattice_lengths_A": [4.475, 4.475, 4.475], "face": "(100)", "cells_in_the_ending": 1, "outer_planes_before_relaxing": "NbC, NbC at 2.2 Å", "on_the_relaxed_bare_face": "each element's outermost atom lies at a depth of 0.0 Å for C and 0.2 Å for Nb", "note": "The lattice lengths are the unstrained crystal's, and the bare levels the strained film's.", "bare_work_function_eV": 3.69}, "fit": "10 cells of NbC(100) on 2 of Rb₂S₃(110), with [011] along [1-10], in 97.6 Å² and 180 atoms; the film is strained by +0.9% and −3.4% in the plane and +0.6% along its normal", "values": {"electron_barrier_eV": 0.83, "hole_barrier_eV": 1.56, "work_of_separation_J_per_m2": 0.46, "shortest_distance_across_A": 2.68, "interface_dipole_eV": 1.15}, "standard_errors": {}, "definitions": {"electron_barrier_eV": "The substrate's conduction edge less the Fermi level.", "hole_barrier_eV": "The Fermi level less the substrate's valence edge.", "work_of_separation_J_per_m2": "The energy to part the interface into two relaxed slabs, with the film still strained.", "shortest_distance_across_A": "The shortest distance between an atom of the substrate and one of the film.", "interface_dipole_eV": "How far joining raises the film's levels against the substrate's, from where a common vacuum level puts them."}, "search": ["the learned potential PET-MAD, with D3's dispersion, relaxed 32 placings, and has a work of separation of 0.46 J/m² for this one", "Rb₂S₃ ends, before relaxing and in one cell of its face, in RbS, S at 1.3 Å, RbS at 2.1 Å, RbS at 3.1 Å", "NbC ends, before relaxing and in one cell of its face, in NbC, NbC at 2.2 Å"], "other_endings": [], "bonding": "shortest distance across 2.68 Å (Nb–S, the film's atom first); contacts within 1.17 times their covalent radii and 0.7 Å of both atoms' shortest: Nb–S 2.0 per nm² at 2.68–2.72 Å, Nb–Rb 6.1 per nm² at 3.30–4.49 Å, C–Rb 3.1 per nm² at 3.34–3.44 Å", "structure": {"cell_A": [[6.388, 0.0, 0.0], [0.0, 15.277, 0.0], [0.0, 0.0, 44.8]], "symbols": "Rb S S Rb S S Rb S S Rb Rb S S Rb S S Rb S S Rb Rb S S Rb S S Rb S S Rb Rb S S Rb S S Rb S S Rb Rb S S Rb S S Rb S S Rb Rb S S Rb S S Rb S S Rb Nb C Nb C Nb C Nb C Nb C Nb C Nb C Nb C Nb C Nb C Nb C Nb C Nb C Nb C Nb C Nb C Nb C Nb C Nb C Nb C Nb C Nb C Nb C Nb C Nb C Nb C Nb C Nb C Nb C Nb C Nb C Nb C Nb C Nb C Nb C Nb C Nb C Nb C Nb C Nb C Nb C Nb C Nb C Nb C Nb C Nb C Nb C Nb C Nb C Nb C Nb C Nb C Nb C Nb C Nb C Nb C Nb C Nb C Nb C Nb C", "substrate_atoms": 60, "positions_from_the_learned_potential_A": [[0.75, 0.17, 7.01], [3.95, 0.98, 6.98], [2.84, 2.27, 8.17], [3.65, 5.79, 8.8], [0.47, 5.08, 9.04], [2.24, 1.22, 9.87], [5.45, 2.1, 10.01], [6.28, 6.23, 10.68], [4.93, 5.06, 11.77], [1.73, 3.84, 12.04], [2.93, 0.02, 12.91], [6.15, 1.25, 13.17], [4.81, 2.42, 14.26], [5.66, 5.95, 14.87], [2.49, 5.07, 15.13], [4.2, 1.25, 15.88], [1.03, 2.13, 16.14], [1.88, 6.24, 16.75], [0.54, 5.07, 17.84], [3.76, 3.84, 18.1], [4.91, 0.02, 18.87], [1.79, 1.28, 19.26], [0.35, 2.38, 20.32], [1.19, 5.97, 20.95], [4.34, 5.21, 21.1], [6.02, 1.1, 21.81], [2.82, 1.71, 22.41], [3.81, 6.11, 22.9], [2.64, 4.64, 23.88], [5.88, 3.77, 23.49], [0.75, 7.81, 7.01], [3.95, 8.62, 6.98], [2.84, 9.91, 8.17], [3.65, 13.43, 8.8], [0.47, 12.72, 9.04], [2.24, 8.86, 9.87], [5.45, 9.74, 10.01], [6.28, 13.87, 10.68], [4.93, 12.7, 11.77], [1.73, 11.48, 12.04], [2.93, 7.66, 12.91], [6.15, 8.89, 13.17], [4.81, 10.06, 14.26], [5.66, 13.59, 14.87], [2.49, 12.71, 15.13], [4.2, 8.89, 15.88], [1.03, 9.77, 16.14], [1.88, 13.87, 16.75], [0.54, 12.71, 17.84], [3.76, 11.48, 18.1], [4.95, 7.73, 18.93], [1.81, 8.96, 19.36], [0.38, 10.05, 20.44], [1.23, 13.61, 20.88], [4.35, 12.68, 21.1], [6.08, 8.79, 21.97], [2.91, 9.52, 22.53], [4.03, 13.94, 22.72], [2.57, 13.04, 23.94], [6.03, 11.59, 23.53], [1.22, 9.17, 37.6], [6.01, 10.7, 37.82], [6.01, 10.7, 35.46], [1.22, 9.17, 35.52], [1.22, 9.17, 33.26], [6.01, 10.7, 33.26], [6.01, 10.7, 30.96], [1.22, 9.17, 31.03], [1.22, 9.16, 28.81], [6.01, 10.71, 28.77], [6.01, 10.69, 26.72], [1.22, 9.17, 26.41], [1.22, 6.12, 37.6], [6.01, 7.65, 37.82], [6.01, 7.64, 35.46], [1.22, 6.12, 35.52], [1.22, 6.12, 33.26], [6.01, 7.64, 33.26], [6.01, 7.64, 30.95], [1.22, 6.11, 31.03], [1.24, 6.1, 28.79], [6.01, 7.63, 28.74], [6.01, 7.65, 26.66], [1.2, 6.13, 26.46], [1.22, 3.06, 37.6], [6.01, 4.59, 37.82], [6.01, 4.59, 35.46], [1.22, 3.06, 35.52], [1.22, 3.06, 33.26], [6.01, 4.59, 33.26], [6.0, 4.59, 30.96], [1.22, 3.06, 31.02], [1.24, 3.08, 28.79], [6.01, 4.59, 28.76], [6.01, 4.6, 26.71], [1.2, 3.06, 26.38], [1.22, 0.01, 37.6], [6.01, 1.54, 37.82], [6.01, 1.53, 35.46], [1.22, 0.01, 35.52], [1.22, 0.01, 33.26], [6.01, 1.53, 33.26], [6.01, 1.53, 30.94], [1.21, 0.0, 31.02], [1.24, 15.26, 28.78], [6.01, 1.53, 28.73], [6.01, 1.53, 26.67], [1.21, 0.01, 26.42], [1.22, 12.23, 37.6], [6.01, 13.76, 37.82], [6.01, 13.76, 35.46], [1.22, 12.23, 35.52], [1.22, 12.23, 33.26], [6.01, 13.76, 33.26], [6.01, 13.76, 30.95], [1.22, 12.23, 31.03], [1.24, 12.25, 28.8], [6.01, 13.76, 28.74], [6.01, 13.76, 26.67], [1.19, 12.21, 26.44], [4.41, 9.17, 37.6], [2.82, 10.7, 37.82], [2.82, 10.7, 35.46], [4.41, 9.17, 35.52], [4.41, 9.17, 33.26], [2.81, 10.7, 33.26], [2.81, 10.7, 30.95], [4.41, 9.17, 31.03], [4.41, 9.16, 28.81], [2.81, 10.7, 28.74], [2.81, 10.7, 26.67], [4.41, 9.17, 26.41], [4.41, 6.12, 37.6], [2.82, 7.65, 37.82], [2.82, 7.64, 35.46], [4.41, 6.12, 35.52], [4.41, 6.12, 33.26], [2.81, 7.64, 33.26], [2.81, 7.64, 30.95], [4.41, 6.12, 31.03], [4.38, 6.1, 28.79], [2.81, 7.65, 28.73], [2.81, 7.65, 26.66], [4.43, 6.13, 26.43], [4.41, 3.06, 37.6], [2.82, 4.59, 37.82], [2.82, 4.59, 35.46], [4.41, 3.06, 35.52], [4.41, 3.06, 33.26], [2.81, 4.59, 33.26], [2.82, 4.58, 30.95], [4.41, 3.06, 31.02], [4.38, 3.08, 28.78], [2.81, 4.59, 28.71], [2.82, 4.6, 26.51], [4.43, 3.06, 26.41], [4.41, 0.01, 37.6], [2.82, 1.54, 37.82], [2.82, 1.53, 35.46], [4.41, 0.01, 35.52], [4.41, 0.01, 33.26], [2.81, 1.53, 33.26], [2.81, 1.53, 30.94], [4.41, 0.01, 31.02], [4.38, 15.26, 28.78], [2.81, 1.53, 28.71], [2.81, 1.53, 26.64], [4.41, 0.01, 26.4], [4.41, 12.23, 37.6], [2.82, 13.76, 37.82], [2.82, 13.76, 35.46], [4.41, 12.23, 35.52], [4.41, 12.23, 33.26], [2.81, 13.76, 33.26], [2.81, 13.76, 30.95], [4.41, 12.23, 31.03], [4.39, 12.25, 28.79], [2.81, 13.75, 28.7], [2.82, 13.75, 26.52], [4.44, 12.21, 26.46]], "relaxed_positions_A": [[0.75, 0.17, 7.01], [3.95, 0.98, 6.98], [2.84, 2.27, 8.17], [3.65, 5.79, 8.8], [0.47, 5.08, 9.04], [2.24, 1.22, 9.87], [5.45, 2.1, 10.01], [6.28, 6.23, 10.68], [4.93, 5.06, 11.77], [1.73, 3.84, 12.04], [2.93, 0.02, 12.91], [6.15, 1.25, 13.17], [4.81, 2.42, 14.26], [5.66, 5.95, 14.87], [2.49, 5.07, 15.13], [4.2, 1.25, 15.88], [1.03, 2.13, 16.14], [1.88, 6.24, 16.75], [0.54, 5.07, 17.84], [3.76, 3.84, 18.1], [4.88, -0.01, 18.85], [1.79, 1.26, 19.23], [0.34, 2.38, 20.24], [1.17, 5.96, 20.97], [4.31, 5.15, 21.06], [5.98, 1.12, 21.73], [2.79, 1.72, 22.39], [3.81, 6.08, 22.86], [2.64, 4.64, 23.86], [5.88, 3.76, 23.51], [0.75, 7.81, 7.01], [3.95, 8.62, 6.98], [2.84, 9.91, 8.17], [3.65, 13.43, 8.8], [0.47, 12.72, 9.04], [2.24, 8.86, 9.87], [5.45, 9.74, 10.01], [6.28, 13.87, 10.68], [4.93, 12.7, 11.77], [1.73, 11.48, 12.04], [2.93, 7.66, 12.91], [6.15, 8.89, 13.17], [4.81, 10.06, 14.26], [5.66, 13.59, 14.87], [2.49, 12.71, 15.13], [4.2, 8.89, 15.88], [1.03, 9.77, 16.14], [1.88, 13.87, 16.75], [0.54, 12.71, 17.84], [3.76, 11.48, 18.1], [4.93, 7.7, 18.93], [1.81, 8.94, 19.34], [0.38, 10.05, 20.38], [1.18, 13.61, 20.91], [4.29, 12.66, 21.07], [6.05, 8.79, 21.9], [2.87, 9.51, 22.55], [3.97, 13.9, 22.7], [2.58, 12.92, 23.97], [5.97, 11.58, 23.53], [1.25, 9.2, 37.59], [6.04, 10.72, 37.81], [6.04, 10.72, 35.45], [1.25, 9.19, 35.51], [1.25, 9.19, 33.25], [6.04, 10.72, 33.25], [6.04, 10.71, 30.98], [1.25, 9.19, 31.03], [1.28, 9.19, 28.81], [6.04, 10.72, 28.76], [6.04, 10.71, 26.71], [1.25, 9.19, 26.43], [1.25, 6.14, 37.59], [6.04, 7.67, 37.81], [6.04, 7.66, 35.45], [1.25, 6.14, 35.51], [1.25, 6.14, 33.25], [6.04, 7.66, 33.25], [6.04, 7.67, 30.98], [1.25, 6.14, 31.03], [1.3, 6.12, 28.79], [6.04, 7.66, 28.73], [6.04, 7.68, 26.66], [1.24, 6.16, 26.5], [1.25, 3.08, 37.59], [6.04, 4.61, 37.81], [6.04, 4.61, 35.45], [1.25, 3.08, 35.51], [1.25, 3.08, 33.25], [6.04, 4.61, 33.25], [6.04, 4.61, 30.96], [1.25, 3.08, 31.02], [1.3, 3.11, 28.79], [6.04, 4.61, 28.75], [6.04, 4.62, 26.7], [1.24, 3.08, 26.42], [1.25, 0.03, 37.59], [6.04, 1.56, 37.81], [6.04, 1.55, 35.45], [1.25, 0.03, 35.51], [1.25, 0.03, 33.25], [6.04, 1.55, 33.25], [6.04, 1.55, 30.97], [1.24, 0.03, 31.03], [1.3, 15.28, 28.79], [6.04, 1.56, 28.72], [6.04, 1.55, 26.67], [1.25, 0.03, 26.46], [1.25, 12.25, 37.59], [6.04, 13.78, 37.81], [6.04, 13.78, 35.45], [1.25, 12.25, 35.51], [1.25, 12.25, 33.25], [6.04, 13.78, 33.25], [6.04, 13.78, 30.96], [1.25, 12.25, 31.03], [1.29, 12.27, 28.79], [6.04, 13.78, 28.74], [6.04, 13.78, 26.67], [1.23, 12.23, 26.48], [4.45, 9.2, 37.59], [2.85, 10.72, 37.81], [2.85, 10.72, 35.45], [4.44, 9.19, 35.51], [4.44, 9.19, 33.25], [2.85, 10.72, 33.25], [2.85, 10.72, 30.97], [4.44, 9.19, 31.03], [4.41, 9.19, 28.82], [2.85, 10.72, 28.73], [2.85, 10.71, 26.65], [4.45, 9.2, 26.42], [4.45, 6.14, 37.59], [2.85, 7.67, 37.81], [2.85, 7.66, 35.45], [4.44, 6.14, 35.51], [4.44, 6.14, 33.25], [2.85, 7.66, 33.25], [2.84, 7.67, 30.97], [4.45, 6.14, 31.03], [4.4, 6.12, 28.79], [2.85, 7.67, 28.72], [2.84, 7.68, 26.64], [4.46, 6.15, 26.47], [4.45, 3.08, 37.59], [2.85, 4.61, 37.81], [2.85, 4.61, 35.45], [4.44, 3.08, 35.51], [4.44, 3.08, 33.25], [2.85, 4.61, 33.25], [2.85, 4.61, 30.97], [4.45, 3.08, 31.03], [4.4, 3.11, 28.79], [2.85, 4.61, 28.73], [2.85, 4.62, 26.53], [4.46, 3.08, 26.46], [4.45, 0.03, 37.59], [2.85, 1.56, 37.81], [2.85, 1.55, 35.45], [4.44, 0.03, 35.51], [4.44, 0.03, 33.25], [2.85, 1.55, 33.25], [2.84, 1.56, 30.97], [4.45, 0.03, 31.03], [4.4, 15.28, 28.79], [2.85, 1.55, 28.71], [2.85, 1.55, 26.64], [4.45, 0.03, 26.44], [4.45, 12.25, 37.59], [2.85, 13.78, 37.81], [2.85, 13.78, 35.45], [4.44, 12.25, 35.51], [4.44, 12.25, 33.25], [2.85, 13.78, 33.25], [2.85, 13.78, 30.97], [4.45, 12.25, 31.03], [4.4, 12.27, 28.8], [2.85, 13.78, 28.73], [2.84, 13.76, 26.54], [4.47, 12.24, 26.51]], "largest_force_eV_per_A": 0.075}, "notes_on_the_results": {"known_limit": "Against measurements of liquid metals on crystals with a gap, this method's works of separation did worse than predicting no change. They are those of ideal, clean faces, and can be many times the measured ones, above all on diamond, SiC and nitrides. "}, "run_times": ["structure search with the learned potential PET-MAD and D3 (180 atoms): 281 s on 16 vCPUs (AMD EPYC).", "r²SCAN+rVV10 potentials and edges of a bulk crystal in our DFT code (10 atoms): 9 s on 16 vCPUs (AMD EPYC).", "HSE06 band edges of a bulk crystal in our DFT code (10 atoms): 13 s on 16 vCPUs (AMD EPYC).", "r²SCAN+rVV10 relaxation of a slab in our DFT code, 3 runs (60 to 180 atoms): 63 to 1,271 s each on 16 vCPUs (AMD EPYC, Intel Xeon).", "r²SCAN+rVV10 single point of a slab in our DFT code, 3 runs (60 to 180 atoms): 44 to 294 s each on 16 vCPUs (AMD EPYC, Intel Xeon)."]}